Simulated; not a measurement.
{"formula": "BaSr2Si3O9", "space_group": "P-1", "property": "phonon spectrum", "method": {"name": "harmonic phonons by finite displacements in r²SCAN", "program": "The DFT code for the forces and phonopy 4.13 for the interpolation, with our own scripts for the force constants and sums", "known_error": "In our tests of r²SCAN on insulators without moments, the highest optical frequency at Γ, without any longitudinal shift, was typically 1.3% from the measured one (91 crystals) and the entropy at 298 K 1.2% (62), with nine in ten within about 6 and 4%, but one soft polar mode was 30% too low."}, "notes": ["The force constants are from frozen waves at 8 distinct wavevectors, on a superlattice that is at least 13 Å across.", "The LO–TO splitting is from Born charges and ε∞ found by perturbation theory with r²SCAN.", "The optical frequencies at Γ are without the shift of the longitudinal modes.", "The sums over the modes are given whether or not the crystal survives to each temperature, and leave out anharmonicity and thermal expansion.", "An instability between the calculated wavevectors could be missed, as could a weak one to a uniform strain.", "The Debye temperature is that of a Debye spectrum with the same mean frequency, and can lie far from the usual one, which rests on the sound waves.", "The dispersion's lines are in the reciprocal axes of the conventional cell, and run from Γ up to the wave that doubles the primitive cell. A point with * is interpolated, which is least sure for the lowest branches, and can make a real mode imaginary. At ζ = 0 the longitudinal modes have their shift for that direction.", "Wavevectors q are in the reciprocal axes of the conventional cell.", "The remaining notes are on the crystal's structure and ground state.", "The gap in r²SCAN is typically 20 to 30% too narrow, by our tests."], "structure": {"cell": {"a": 6.93, "b": 6.949, "c": 9.882, "alpha": 82.87, "beta": 69.8, "gamma": 77.03}, "sites": [["Ba", "2i", 0.1932, 0.0617, 0.1529], ["Sr", "2i", 0.2548, 0.736, 0.5019], ["Sr", "2i", 0.4307, 0.571, 0.831], ["Si", "2i", 0.013, 0.5597, 0.2025], ["Si", "2i", 0.2233, 0.2293, 0.5238], ["Si", "2i", 0.3415, 0.1058, 0.7853], ["O", "2i", 0.0029, 0.3526, 0.6421], ["O", "2i", 0.109, 0.2431, 0.8734], ["O", "2i", 0.1147, 0.6173, 0.761], ["O", "2i", 0.1532, 0.1209, 0.4207], ["O", "2i", 0.2496, 0.4932, 0.1012], ["O", "2i", 0.3081, 0.0535, 0.6361], ["O", "2i", 0.3824, 0.9149, 0.8875], ["O", "2i", 0.3903, 0.3684, 0.4488], ["O", "2i", 0.4764, 0.7708, 0.2482]], "relaxed_in": "r²SCAN", "starting_structure": "a guess, made by putting other elements into another crystal's structure, and relaxing or resizing it with learned potentials"}, "values": {"has_imaginary_modes": false, "highest_frequency_cm-1": 1098, "optical_frequencies_at_gamma_cm-1": [46, 49, 67, 67, 78, 88, 90, 96, 99, 108, 113, 120, 121, 124, 132, 135, 144, 145, 156, 167, 173, 176, 182, 185, 193, 199, 211, 214, 226, 231, 234, 238, 241, 282, 283, 290, 292, 308, 312, 326, 334, 342, 342, 360, 365, 374, 377, 385, 396, 441, 453, 455, 458, 464, 465, 475, 483, 484, 486, 493, 495, 566, 573, 635, 638, 679, 712, 715, 721, 830, 830, 907, 911, 913, 916, 926, 934, 939, 944, 974, 981, 1000, 1004, 1012, 1029, 1029, 1045], "highest_longitudinal_frequency_at_gamma_cm-1": 1092, "frequencies_at_zone_boundary_cm-1": {"q = (0, 0, 1/2)": [35, 40, 44, 51, 56, 71, 77, 78, 88, 94, 103, 104, 110, 111, 120, 122, 126, 129, 134, 138, 151, 158, 167, 169, 177, 182, 188, 191, 200, 213, 218, 233, 233, 236, 240, 241, 281, 283, 290, 298, 309, 313, 329, 330, 338, 355, 360, 366, 371, 373, 389, 399, 440, 456, 457, 459, 465, 468, 482, 483, 487, 488, 496, 502, 569, 571, 635, 638, 682, 714, 726, 728, 830, 830, 910, 910, 917, 919, 925, 934, 940, 968, 986, 987, 1002, 1004, 1031, 1031, 1037, 1048], "q = (1/2, 0, 0)": [42, 48, 63, 75, 78, 80, 83, 90, 90, 94, 106, 107, 116, 119, 128, 132, 135, 135, 141, 142, 148, 151, 173, 175, 177, 180, 188, 203, 208, 210, 215, 217, 229, 230, 238, 239, 282, 286, 288, 301, 306, 314, 326, 330, 340, 342, 348, 356, 365, 373, 390, 392, 440, 447, 458, 461, 471, 474, 481, 485, 488, 490, 502, 505, 568, 569, 639, 639, 696, 706, 720, 722, 829, 830, 903, 910, 922, 923, 924, 927, 937, 939, 988, 995, 1004, 1006, 1016, 1036, 1048, 1069], "q = (1/2, 0, 1/2)": [45, 46, 61, 66, 72, 74, 81, 84, 90, 96, 109, 110, 113, 119, 133, 134, 135, 138, 145, 146, 152, 152, 166, 175, 180, 184, 187, 203, 206, 207, 213, 219, 225, 227, 236, 236, 283, 288, 292, 295, 305, 313, 329, 331, 341, 348, 356, 356, 365, 378, 384, 385, 442, 444, 456, 461, 466, 468, 483, 484, 488, 490, 504, 507, 568, 568, 638, 639, 705, 711, 712, 723, 830, 830, 904, 907, 920, 921, 923, 924, 933, 950, 994, 995, 1008, 1009, 1010, 1046, 1051, 1053], "q = (0, 1/2, 0)": [47, 55, 56, 65, 72, 75, 84, 88, 88, 100, 103, 113, 117, 120, 122, 128, 134, 141, 143, 148, 152, 160, 173, 175, 178, 182, 190, 198, 201, 210, 218, 221, 224, 232, 236, 238, 284, 286, 292, 297, 310, 311, 325, 332, 343, 344, 347, 352, 361, 379, 388, 390, 440, 447, 458, 462, 468, 471, 483, 486, 486, 491, 501, 505, 567, 568, 636, 639, 694, 712, 718, 723, 830, 830, 907, 909, 918, 919, 922, 930, 942, 950, 988, 991, 1008, 1008, 1020, 1026, 1049, 1062], "q = (1/2, 1/2, 1/2)": [47, 52, 63, 64, 78, 83, 94, 98, 99, 102, 105, 108, 120, 122, 134, 134, 134, 137, 146, 156, 158, 165, 167, 169, 179, 181, 196, 200, 206, 210, 216, 218, 224, 225, 228, 253, 278, 282, 288, 289, 295, 312, 329, 332, 333, 346, 353, 362, 362, 380, 384, 388, 443, 448, 456, 460, 468, 472, 474, 483, 486, 490, 493, 495, 571, 576, 638, 641, 683, 714, 720, 732, 829, 830, 902, 911, 915, 919, 920, 924, 935, 940, 991, 991, 1000, 1002, 1019, 1032, 1057, 1082], "q = (1/2, 1/2, 0)": [50, 51, 57, 69, 71, 81, 90, 94, 95, 102, 106, 111, 122, 126, 131, 132, 140, 142, 144, 152, 159, 159, 163, 171, 183, 190, 194, 198, 205, 209, 210, 220, 222, 224, 234, 253, 279, 282, 285, 291, 296, 313, 328, 332, 334, 339, 356, 363, 364, 377, 387, 390, 445, 454, 455, 458, 463, 468, 472, 485, 487, 489, 491, 495, 571, 578, 638, 645, 682, 712, 717, 733, 829, 830, 906, 909, 911, 919, 925, 929, 933, 933, 989, 991, 1000, 1003, 1022, 1033, 1038, 1098], "q = (0, 1/2, 1/2)": [53, 54, 73, 73, 81, 82, 86, 87, 93, 93, 97, 99, 108, 127, 129, 132, 135, 139, 145, 152, 155, 159, 171, 177, 177, 183, 187, 194, 199, 214, 218, 219, 227, 229, 235, 238, 282, 284, 288, 296, 310, 310, 326, 335, 337, 347, 349, 357, 365, 373, 384, 390, 442, 443, 455, 461, 464, 471, 485, 485, 487, 489, 502, 510, 568, 568, 636, 639, 696, 712, 714, 727, 830, 830, 901, 906, 918, 923, 924, 934, 947, 950, 983, 991, 1007, 1011, 1022, 1031, 1049, 1054]}, "dispersion_cm-1": {"(ζ, 0, 0)": {"ζ = 0": [0, 0, 0, 46, 51, 67, 67, 78, 88, 90, 97, 99, 110, 113, 120, 121, 124, 135, 144, 144, 151, 156, 168, 173, 179, 185, 191, 194, 199, 211, 217, 226, 234, 238, 241, 253, 283, 284, 292, 292, 312, 312, 326, 341, 342, 343, 360, 365, 375, 379, 386, 396, 441, 455, 455, 458, 465, 468, 480, 484, 486, 491, 495, 501, 567, 573, 635, 643, 690, 715, 715, 721, 830, 830, 910, 913, 916, 916, 926, 939, 939, 944, 981, 993, 1000, 1008, 1019, 1029, 1045, 1070], "ζ = 1/4*": [34, 40, 48, 58, 67, 73, 84, 88, 89, 91, 93, 106, 112, 118, 120, 124, 126, 133, 136, 145, 149, 157, 171, 174, 179, 182, 185, 198, 205, 212, 217, 223, 232, 233, 237, 248, 282, 286, 289, 296, 308, 316, 325, 338, 340, 342, 355, 364, 365, 376, 387, 395, 440, 450, 458, 459, 467, 474, 481, 483, 489, 492, 496, 503, 567, 571, 636, 642, 693, 710, 718, 722, 829, 830, 906, 911, 918, 921, 925, 933, 938, 941, 985, 994, 1003, 1007, 1016, 1034, 1046, 1069], "ζ = 1/2": [42, 48, 63, 75, 78, 80, 83, 90, 90, 94, 106, 107, 116, 119, 128, 132, 135, 135, 141, 142, 148, 151, 173, 175, 177, 180, 188, 203, 208, 210, 215, 217, 229, 230, 238, 239, 282, 286, 288, 301, 306, 314, 326, 330, 340, 342, 348, 356, 365, 373, 390, 392, 440, 447, 458, 461, 471, 474, 481, 485, 488, 490, 502, 505, 568, 569, 639, 639, 696, 706, 720, 722, 829, 830, 903, 910, 922, 923, 924, 927, 937, 939, 988, 995, 1004, 1006, 1016, 1036, 1048, 1069]}, "(0, ζ, 0)": {"ζ = 0": [0, 0, 0, 46, 51, 67, 73, 78, 88, 90, 97, 99, 109, 113, 121, 122, 124, 133, 144, 144, 146, 156, 173, 173, 180, 185, 190, 195, 199, 211, 215, 226, 232, 234, 241, 255, 283, 283, 291, 292, 310, 312, 326, 342, 342, 343, 360, 365, 377, 379, 386, 396, 441, 455, 455, 458, 465, 469, 481, 484, 486, 489, 495, 502, 567, 573, 635, 639, 693, 715, 717, 721, 830, 830, 911, 913, 916, 916, 926, 939, 940, 955, 981, 983, 1000, 1011, 1013, 1029, 1045, 1067], "ζ = 1/4*": [31, 35, 50, 61, 67, 77, 78, 84, 89, 93, 95, 101, 115, 116, 121, 122, 127, 139, 141, 146, 153, 156, 170, 175, 181, 183, 189, 196, 200, 212, 217, 222, 228, 233, 238, 249, 283, 287, 288, 295, 311, 312, 326, 337, 340, 344, 356, 361, 365, 379, 387, 394, 440, 450, 458, 461, 466, 470, 482, 484, 487, 492, 498, 502, 566, 571, 635, 639, 694, 714, 717, 722, 830, 830, 908, 912, 916, 918, 924, 933, 943, 952, 984, 987, 1006, 1010, 1012, 1029, 1046, 1065], "ζ = 1/2": [47, 55, 56, 65, 72, 75, 84, 88, 88, 100, 103, 113, 117, 120, 122, 128, 134, 141, 143, 148, 152, 160, 173, 175, 178, 182, 190, 198, 201, 210, 218, 221, 224, 232, 236, 238, 284, 286, 292, 297, 310, 311, 325, 332, 343, 344, 347, 352, 361, 379, 388, 390, 440, 447, 458, 462, 468, 471, 483, 486, 486, 491, 501, 505, 567, 568, 636, 639, 694, 712, 718, 723, 830, 830, 907, 909, 918, 919, 922, 930, 942, 950, 988, 991, 1008, 1008, 1020, 1026, 1049, 1062]}, "(0, 0, ζ)": {"ζ = 0": [0, 0, 0, 46, 53, 67, 67, 78, 88, 90, 96, 99, 109, 113, 120, 121, 124, 132, 139, 144, 156, 161, 173, 174, 178, 182, 185, 193, 199, 211, 226, 226, 234, 238, 241, 241, 283, 283, 292, 295, 308, 312, 326, 334, 342, 343, 360, 365, 375, 378, 393, 396, 441, 454, 458, 464, 465, 467, 478, 484, 486, 490, 495, 502, 567, 573, 635, 639, 680, 715, 721, 733, 830, 830, 908, 913, 916, 918, 926, 934, 939, 971, 981, 988, 1000, 1005, 1029, 1029, 1044, 1045], "ζ = 1/4*": [23, 24, 46, 52, 53, 65, 69, 78, 86, 92, 95, 102, 108, 116, 118, 125, 128, 131, 134, 141, 152, 160, 169, 172, 178, 181, 187, 192, 200, 212, 221, 230, 234, 237, 239, 242, 282, 283, 291, 297, 308, 313, 327, 332, 339, 349, 361, 366, 372, 377, 390, 398, 441, 454, 458, 460, 466, 468, 479, 484, 487, 489, 495, 502, 568, 572, 635, 639, 681, 715, 723, 731, 830, 830, 909, 912, 916, 919, 925, 934, 939, 969, 984, 988, 1001, 1004, 1029, 1031, 1040, 1047], "ζ = 1/2": [35, 40, 44, 51, 56, 71, 77, 78, 88, 94, 103, 104, 110, 111, 120, 122, 126, 129, 134, 138, 151, 158, 167, 169, 177, 182, 188, 191, 200, 213, 218, 233, 233, 236, 240, 241, 281, 283, 290, 298, 309, 313, 329, 330, 338, 355, 360, 366, 371, 373, 389, 399, 440, 456, 457, 459, 465, 468, 482, 483, 487, 488, 496, 502, 569, 571, 635, 638, 682, 714, 726, 728, 830, 830, 910, 910, 917, 919, 925, 934, 940, 968, 986, 987, 1002, 1004, 1031, 1031, 1037, 1048]}}, "density_of_states": {"bin_width_cm-1": 100, "percent_of_modes": [11, 20, 14, 13, 12, 3, 3, 3, 2, 11, 7]}, "mean_frequency_cm-1": 430, "mean_frequency_by_element_cm-1": {"Ba": 91, "Sr": 141, "Si": 582, "O": 480}, "debye_temperature_of_the_mean_frequency_K": 824, "widest_gap_cm-1": 93, "branch_groups": [{"branches": 52, "range_cm-1": [0, 399], "kinetic_energy_percent": {"O": 53, "Sr": 23, "Si": 12, "Ba": 12}}, {"branches": 12, "range_cm-1": [439, 510], "kinetic_energy_percent": {"O": 76, "Si": 23}}, {"branches": 2, "range_cm-1": [566, 578], "kinetic_energy_percent": {"O": 69, "Si": 30}}, {"branches": 2, "range_cm-1": [635, 646], "kinetic_energy_percent": {"O": 81, "Si": 19}}, {"branches": 4, "range_cm-1": [679, 736], "kinetic_energy_percent": {"Si": 51, "O": 48}}, {"branches": 2, "range_cm-1": [829, 830], "kinetic_energy_percent": {"O": 81, "Si": 19}}, {"branches": 16, "range_cm-1": [901, 1098], "kinetic_energy_percent": {"O": 66, "Si": 34}}], "zero_point_energy_meV_per_atom": 79.9, "vibrational_free_energy_meV_per_atom": {"50 K": 80, "100 K": 78, "200 K": 68, "298 K": 51, "600 K": -34, "1000 K": -199}, "vibrational_entropy_J_per_K_mol_atoms": {"50 K": 1.8, "100 K": 5.7, "200 K": 13.3, "298 K": 19.6, "600 K": 33.6, "1000 K": 45.4}, "isochoric_heat_capacity_J_per_K_mol_atoms": {"50 K": 3.6, "100 K": 8.1, "200 K": 13.9, "298 K": 17.4, "600 K": 22.1, "1000 K": 23.8}, "isochoric_specific_heat_at_298_K_J_per_g_K": 0.483, "mean_on_site_force_constant_N_per_m": {"Ba": 90, "Sr": 126, "Si": 736, "O": 297}, "rms_displacement_along_one_axis_at_298_K_Å": {"Ba": 0.108, "Sr": 0.089, "Si": 0.077, "O": 0.098}, "rms_displacement_along_one_axis_at_0_K_Å": {"Ba": 0.041, "Sr": 0.041, "Si": 0.043, "O": 0.059}, "rms_displacement_by_axis_at_298_K_Å": {"Ba": {"a": 0.113, "b": 0.129, "c": 0.083}, "Sr": {"a": 0.09, "b": 0.091, "c": 0.087}, "Si": {"a": 0.078, "b": 0.078, "c": 0.075}, "O": {"a": 0.1, "b": 0.102, "c": 0.093}}}, "ground_state": {"method": "r²SCAN", "program": "dft", "energy_above_hull_meV_per_atom": 2, "magnetic_order": "none"}, "notes_on_the_results": {"notes": ["The zone's boundary is listed only where a wave doubles the cell. The softest mode there has 33% of its kinetic energy on Sr, 33% on Ba, 22% on O and 13% on Si, and moves the atoms mostly along b."]}, "run_times": {"this_property": ["r²SCAN single point, 415 runs: from 7 s (30 atoms, 32 k-points) to 58 s (60 atoms, 16 k-points) on 16 vCPUs, summing to 2.1 h.", "r²SCAN DFPT permittivity and Born charges with their ground state (30 atoms, 24 k-points, further k-points of its own for the field's response): 33 s on 16 vCPUs (AMD EPYC).", "phonopy, phonon spectrum and thermal properties from given force constants (30 atoms): 14 s on 4 vCPUs (AMD EPYC).", "phonopy, phonon density of states from given force constants (30 atoms): 5 s on 4 vCPUs (AMD EPYC).", "phonopy, phonon dispersion from given force constants (30 atoms): 2 s on 4 vCPUs (AMD EPYC).", "Together these used 33 vCPU-hours."]}}